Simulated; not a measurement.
{"what": "One Ar atom of 25 eV hits Si(100)-(2×1), with one F on each dimer atom, along the normal, as an ion from a plasma would", "aimed_at": "point 1 of an evenly scattered sequence", "series": "Other records change one of the energy, the projectile, the angle, the aim and the surface.", "method": "Born–Oppenheimer dynamics on r²SCAN forces from plane-wave PAW DFT in VASP, at a cutoff of 400 eV, with the PAW files Si_GW, H_GW, F_GW_new and Ar_GW, the Γ point, Gaussian smearing of 0.08 eV and no dipole correction. Our script moved the atoms by velocity Verlet, with a varying time step. The slab was relaxed in r²SCAN, to forces of 0.02 eV/Å, and starts at rest, with no thermal or zero-point motion. The Ar arrives as a neutral atom with 25 eV far from the surface, and stands for an ion that has been neutralised on its way in. The atoms at the slab's back are on weak springs, with friction and a mass of at least 16 daltons, so that they take up the shock as a deep solid would. Atoms over 6.1 Å to the side of the first contact have a weaker friction, which takes up what would have spread sideways, unless the projectile has touched them or they're off their sites. Spin-polarised states are tried as atoms come loose. They're also tried every 70 steps while a bond is broken. If a trial's state is lower, and the atom or group that gains the moment is loose, that gets the difference back as motion, having been pulled back by too high a state. Otherwise the difference is lost. Whatever comes clear of the slab is taken out of the cell, and its energy is corrected for the rest of its way by calculating it and the slab apart. The run ends 60 fs after the last atom had 1 eV or was on its way out, or at a limit of time or steps. It goes on for up to 510 fs after the hardest collision while a halogen, or a projectile heavier than He, is driven in and most of the energy is potential, since it may then rebound. If a bond has changed, an atom other than H is over 2 Å from its place, or the slab has gained or lost an atom, it's then relaxed with its back held, which is a sudden quench.", "surface": "The slab was cut from the bulk crystal, with 7 atomic layers and an H-capped back. The lowest 2 layers and their H are held. For this impact it was repeated sideways, to 2 times the area and thickened by 2.7 Å of its crystal. The cell is Si₁₄₄F₁₆H₃₂, over 236 Å², and 13.2 Å thick. Here only 64 atoms count as its back, and the rest are free.", "known_errors": "This is one trajectory, and no yield or mean. The first collision changes smoothly with the aim and the energy, but what leaves and what damage stays can change wholly with a shift of a few tenths of an Å, as a real surface's vibrations would bring. The surface is undamaged, where one under a plasma is soon disordered. The electrons stay in their ground state, so an ion's neutralisation energy and any heating of the electrons are left out. Along the part of its path that lies no more than 1 Å outside the slab, Lindhard and Scharff's formula puts the projectile's loss to them at 2.2 eV (9% of its energy), which is only a rough guide for so slow an atom. The usual cells' sizes and frictions were tested with the learned potential NEP89 and a ZBL repulsion, on 780 impacts of Ar at 25 to 75 eV on 13 surfaces, against cells of about 800 to 1,500 atoms, which for the amorphous ones were wider but no deeper. The projectile's fate was the same in 97%, and the energy that it kept differed by a mean 0.4% of the impact's. Where either cell lost an atom off its top, both lost as many in about 70%. The counts of broken bonds differed by 28% of their mean. This sort of impact hasn't been checked against measurements.", "depths": "Depths count down from the host's top, which is the highest atom of its own elements in the slab at rest, outside any loose molecule, and are negative above that. Bonds are judged by distance.", "first_atoms_near_the_line_of_flight_in_r²SCAN": [{"atom": "Si", "depth_Å": 2.46, "off_the_line_by_Å": 1.31, "bonded_to": "4 Si", "its_shortest_bond_Å": 2.37}, {"atom": "Si", "depth_Å": 3.85, "off_the_line_by_Å": 0.63, "bonded_to": "4 Si", "its_shortest_bond_Å": 2.37}, {"atom": "Si", "depth_Å": 5.28, "off_the_line_by_Å": 1.89, "bonded_to": "4 Si", "its_shortest_bond_Å": 2.34}, {"atom": "Si", "depth_Å": 8.01, "off_the_line_by_Å": 1.31, "bonded_to": "4 Si", "its_shortest_bond_Å": 2.34}], "outcome_in_r²SCAN": "The Ar hasn't left by the end, when it's 3.6 Å beneath the host's top, with 0.3 eV of kinetic energy. Once relaxed it lies 3.4 Å beneath the host's top, 2.86 Å from the nearest Si. Nothing leaves within 549 fs. Once relaxed, atoms of the slab that have moved by over 1 Å: 3 Si (the deepest began 3.8 Å beneath the host's top). The furthest move is 2.05 Å. Bonds between its remaining atoms that are broken: 3 Si–Si. New ones: 2 Si–Si (2.33 to 2.48 Å).", "the_trajectory_in_r²SCAN": {"fs": 549, "steps": 213, "the_projectile's_greatest_depth_Å": 3.98, "its_closest_approaches_Å": {"F": 2.18, "Si": 1.79}, "falls_to_a_lower_electronic_state": ["0.09 eV at 123 fs"], "greatest_kinetic_energy_of_one_of_the_slab's_atoms_eV": {"Si": {"in_the_trajectory": 3.83, "from_a_head-on_collision_of_two_free_atoms": 24.24}, "F": {"in_the_trajectory": 0.49, "from_a_head-on_collision_of_two_free_atoms": 21.84}}, "where_the_energy_is_at_the_end_eV": {"the_motion_of_all_that_left": 0.0, "the_motion_of_all_that_stayed": 5.39, "potential_energy": 10.72, "taken_up_by_friction": 9.07, "lost_in_changes_of_electronic_state": 0.09, "lost_by_the_total's_error": -0.27}, "some_steps": {"columns": ["fs", "the projectile's depth, Å", "its kinetic energy, eV", "its nearest atom, Å", "the slab's kinetic energy, eV", "the potential energy, eV"], "rows": [[1.2, -3.99, 25.02, "F 3.23", 0.0, -0.01], [7.1, -3.34, 24.94, "F 2.77", 0.0, 0.07], [13.0, -2.69, 24.55, "F 2.40", 0.01, 0.48], [19.0, -2.04, 23.76, "F 2.19", 0.1, 1.23], [25.1, -1.39, 23.38, "F 2.23", 0.42, 1.31], [31.3, -0.74, 23.29, "F 2.51", 0.75, 1.06], [37.4, -0.1, 22.17, "Si 2.67", 0.81, 2.15], [43.9, 0.55, 19.3, "Si 2.26", 0.84, 5.01], [54.1, 1.44, 12.63, "Si 1.79", 2.39, 10.13], [69.5, 2.3, 5.72, "Si 1.81", 5.35, 14.09], [215.6, 3.98, 0.16, "Si 2.40", 5.57, 16.86], [377.6, 2.25, 0.22, "Si 2.88", 6.3, 12.73], [524.6, 3.61, 0.02, "Si 2.55", 4.47, 12.05]]}}, "the_hardest_collision": {"about": "The step with the greatest force on the projectile, before anything had left. Its potential energy counts from the slab at rest and the projectile far away, and is a single point in each method on r²SCAN's structures. ", "fs": 54.1, "depth_Å": 1.44, "nearest_atom": "Si", "distance_Å": 1.79, "r²SCAN_force_eV_per_Å": 16.1, "the_projectile's_kinetic_energy_eV": 12.63, "potential_energy_eV": {"r²SCAN": 10.13, "r²SCAN+rVV10": 9.93, "PBEsol": 9.19, "RPBE": 10.57}, "the_methods'_spread": "1.38 eV, which is 6% of the impact's energy"}, "afterwards": {"about": "The slab was relaxed in r²SCAN to forces of 0.07 eV/Å, which can leave a few tenths of an eV of strain. The lasting energy is that of this slab over the untouched slab's and the free projectile's. The other methods' are single points on r²SCAN's structures. One k-point couples the damage to its periodic images, so each method's value includes +0.34 eV, by which a shifted 2×2 mesh changes r²SCAN's on the same structures.", "lasting_energy_eV (negative is downhill)": {"r²SCAN": 5.4, "r²SCAN+rVV10": 5.24, "PBEsol": 4.96, "RPBE": 5.46}, "methods_on_its_sign": "they agree", "starting_places_with_no_like_atom_within_1_Å": "3 Si", "the_projectile's_place": "0.84 0.95 -3.43", "the_furthest_moves_of_over_1_Å": ["Si from 0.85 1.00 -2.46 to 1.46 1.56 -0.59", "Si from 3.56 3.71 -2.46 to 2.95 3.06 -1.57", "Si from 2.21 2.35 -3.85 to 3.00 3.10 -3.95"]}, "starting_structure": {"about": "36 atoms at and beneath the first contact, relaxed in r²SCAN. All places are in Cartesian Å, with x and y from the aim, and z from the host's top. The line of flight crosses x = y = 0 at z = 3.50.", "cell": [[10.872, 10.872, 0.0], [-10.872, 10.872, 0.0], [0.0, 0.0, 27.2]], "r²SCAN_gap_on_these_k-points_eV": 1.16, "atoms": ["F -2.00 1.12 1.52", "F 0.72 3.84 1.52", "F -4.72 -1.60 1.52", "F 3.43 -4.32 1.52", "F 0.96 -1.85 1.51", "F 3.68 0.87 1.51", "F -1.75 -4.56 1.51", "Si 1.35 -2.23 0.00", "Si -2.38 1.50 0.00", "Si 4.07 0.49 0.00", "Si 0.34 4.22 0.00", "Si 3.06 -3.94 0.00", "Si -1.37 -4.94 0.00", "Si -4.09 3.21 0.00", "Si -5.09 -1.22 0.00", "Si -0.57 2.41 -1.19", "Si -3.29 -0.31 -1.19", "Si 4.87 -3.03 -1.19", "Si 2.26 -0.42 -1.20", "Si -0.45 -3.14 -1.20", "Si 4.98 2.30 -1.20", "Si 2.15 5.13 -1.20", "Si 0.85 1.00 -2.46", "Si -1.87 -1.72 -2.46", "Si 3.56 3.71 -2.46", "Si 3.57 -1.73 -2.67", "Si -1.87 3.71 -2.67", "Si 0.85 -4.44 -2.67", "Si -4.59 0.99 -2.67", "Si -0.51 -0.37 -3.85", "Si 2.21 2.35 -3.85", "Si -3.23 -3.08 -3.85", "Si 2.21 -3.08 -4.00", "Si -3.23 2.35 -4.00", "Si 0.83 -1.70 -5.28", "Si -1.84 0.97 -5.28"]}, "run_times": ["r²SCAN relaxation in VASP (192 atoms): 1,748 s on 32 vCPUs (AMD EPYC).", "single points of a free atom or molecule in VASP, in several spin states (r²SCAN) (1 atoms): 32 s on 16 vCPUs (AMD EPYC).", "a leg of a r²SCAN trajectory in VASP, 5 runs (193 atoms): 5,001 to 7,483 s each on 32 vCPUs (AMD EPYC).", "single points in VASP (r²SCAN, r²SCAN+rVV10, PBEsol, RPBE), 3 runs (192 to 193 atoms): 542 to 1,012 s each on 32 vCPUs (AMD EPYC, Intel Xeon).", "single points of a free atom or molecule in VASP, in several spin states (r²SCAN, r²SCAN+rVV10, PBEsol, RPBE) (1 atoms): 54 s on 16 vCPUs (AMD EPYC).", "r²SCAN relaxation in VASP, after an impact (193 atoms): 4,693 s on 32 vCPUs (AMD EPYC).", "single point in VASP (r²SCAN), 2 runs (192 to 193 atoms): 1,005 to 1,628 s each on 32 vCPUs (AMD EPYC, Intel Xeon).", "r²SCAN single point in VASP, with Bader's charges by critic2 (192 atoms): 302 s on 32 vCPUs (Intel Xeon)."]}